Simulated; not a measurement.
{"material": "I-42d CuAlSe₂(101) on I4/mmm Ba₂HfS₄(110)", "family": "junctions of semiconductors and insulators", "design": {"substrate": "Ba2HfS4", "film": "CuAlSe2", "fit": 1}, "method": "One abrupt interface between two stoichiometric slabs in vacuum, at 0 K, with the film strained to the substrate. Indices are on the axes of each space group's standard setting. Each crystal was relaxed beforehand in r²SCAN+rVV10 in VASP. The learned potential PET-MAD ranked its faces and endings, and with D3 chose the arrangement, and but for magnetic metals and some other magnets set the film's thinning and inner displacements and each slab's far face, which DFT holds as they are. r²SCAN+rVV10 in our DFT code (PAW, 480 eV, dipole correction) relaxed up to 6 Å on each side of the interface, and the same atoms of each slab alone, for up to three pairs of endings. The values are those of the pair with the highest work of separation less the cost of its two cuts, which is the potential's less what the bare slabs gain in DFT. Band edges are those of the unstrained bulk crystals in HSE06, plus any spin–orbit shift from r²SCAN in VASP, lined up by the atoms' potentials in each slab's middle, and followed to the interface along any field there.", "check_against_measurements": {"summary": "The valence offsets were compared with published measurements on 103 pairs, whatever face was measured, and the conduction offsets on 40, many of them derived from measured gaps. They were 0.91 and 0.93 eV off (root mean square). Half of the valence offsets were within 0.38 eV, but 19 missed by over 1 eV, and the worst by 3.9 eV. Sorted afterwards, those with a face that is said to be made neutral by a partly filled plane, or with a warning of a field, did no better than predicting no change, and those with a gap of over 6 eV were about 1.2 eV off. The work and the dipole are unchecked. About a fifth of the library was added after this comparison: most of its magnets, ordered alloys and semimetals, every crystal of over 24 atoms, and those with Pr, Nd or a noble gas.", "properties": {"valence offset": {"bar": "missed, with a mean error in a change of 0.92 eV, against a bar of 0.35 and 1.76 for predicting no change", "least_change_taken_as_resolved": "0.95 eV"}, "conduction offset": {"bar": "missed, with a mean error in a change of 0.70 eV, against a bar of 0.35 and 1.42 for predicting no change", "least_change_taken_as_resolved": "0.95 eV"}}}, "known_limit": "Our DFT code often warns that a k-mesh, which is shifted off Γ, lacks the crystal's symmetry. For 107 bulk crystals with that warning, the HSE06 gaps were within 0.1 eV of VASP's. Its effect on the slabs is untested.", "warnings": ["Nothing tests how far the two crystals would react in time, or whether this interface could be grown. Other faces, endings or oxygen contents can give very different values."], "caution": "Some of these results are doubtful; see the notes after them.", "substrate": {"formula": "Ba2HfS4", "space_group": "I4/mmm", "lattice_lengths_A": [4.922, 4.922, 15.737], "face": "(110)", "cells_in_the_ending": 1, "outer_planes_before_relaxing": "S, Ba₂HfS₂ at 1.7 Å (the cut goes through a plane of S₂, and leaves it partly filled, with S)", "on_the_relaxed_bare_face": "each element's outermost atom lies at a depth of 0.0 Å for S, 1.5 Å for Hf and 1.7 Å for Ba", "hse06_gap_eV": 1.62, "r2scan_rvv10_gap_without_spin_orbit_coupling_eV": 1.15, "spin_orbit_coupling_included": true, "bare_ionisation_energy_eV": 6.25, "bare_electron_affinity_eV": 4.63}, "film": {"formula": "CuAlSe2", "space_group": "I-42d", "lattice_lengths_A": [5.575, 5.575, 11.013], "face": "(101)", "cells_in_the_ending": 1, "outer_planes_before_relaxing": "Cu, Se at 0.6 Å, Cu at 1.2 Å, Se at 1.9 Å", "on_the_relaxed_bare_face": "each element's outermost atom lies at a depth of 0.0 Å for Se, 0.7 Å for Cu and 2.0 Å for Al", "note": "The lattice lengths are the unstrained crystal's, and the bare levels the strained film's.", "hse06_gap_eV": 2.31, "r2scan_rvv10_gap_without_spin_orbit_coupling_eV": 1.52, "spin_orbit_coupling_included": true, "bare_ionisation_energy_eV": 5.91, "bare_electron_affinity_eV": 3.6}, "fit": "3 cells of CuAlSe₂(101) on 2 of Ba₂HfS₄(110), with [11-1] along [1-10], in 109.5 Å² and 218 atoms; the film is strained by +3.5% and +2.6% in the plane and −2.6% along its normal", "values": {"valence_offset_eV": 0.61, "conduction_offset_eV": 1.3, "work_of_separation_J_per_m2": 0.66, "shortest_distance_across_A": 2.18, "interface_dipole_eV": 0.27, "alignment": "staggered (type II), with the lower conduction edge in Ba₂HfS₄ and the higher valence edge in CuAlSe₂"}, "standard_errors": {"valence_offset_eV": 0.05, "conduction_offset_eV": 0.05, "interface_dipole_eV": 0.16, "shortest_distance_across_A": 0.02}, "definitions": {"valence_offset_eV": "The film's valence edge less the substrate's.", "conduction_offset_eV": "The film's conduction edge less the substrate's.", "work_of_separation_J_per_m2": "The energy to part the interface into two relaxed slabs, with the film still strained.", "shortest_distance_across_A": "The shortest distance between an atom of the substrate and one of the film.", "interface_dipole_eV": "How far joining raises the film's levels against the substrate's, from where a common vacuum level puts them.", "standard_errors": "Rough allowances for tied endings, a field in a slab, charge in r²SCAN's bands or a semimetal's gap on the k-mesh. They aren't statistical, and leave out the method's own error."}, "search": ["the learned potential PET-MAD, with D3's dispersion, relaxed 32 placings of 2 pairs of endings, and has a work of separation of 0.69 J/m² for this one", "Ba₂HfS₄ ends, before relaxing and in one cell of its face, in S, Ba₂HfS₂ at 1.7 Å (the cut goes through a plane of S₂, and leaves it partly filled, with S)", "CuAlSe₂ ends, before relaxing and in one cell of its face, in Cu, Se at 0.6 Å, Cu at 1.2 Å, Se at 1.9 Å"], "other_endings": ["in the same DFT with CuAlSe₂ ending in Se, Al at 0.6 Å, Se at 1.2 Å, Al at 1.9 Å, which ranks 0.00 J/m² behind: valence offset +0.72 eV, conduction offset +1.40 eV, dipole +0.59 eV and work of separation 0.66 J/m², with a bare ionisation energy of 6.12 eV for CuAlSe₂ and Al–S nearest across (its joined cell's furthest atom, of Al, moved 1.15 Å)", "another pair of endings ties with the first, in this ranking or in the potential's alone, so its values could have come first"], "bonding": "shortest distance across 2.18 Å (Cu–S, the film's atom first); contacts within 1.17 times their covalent radii and 0.7 Å of both atoms' shortest: Cu–S 4.6 per nm² at 2.18–2.29 Å, Se–Hf 0.9 per nm² at 2.71 Å, Cu–Hf 0.9 per nm² at 2.79 Å, Se–Ba 1.8 per nm² at 3.13–3.47 Å", "structure": {"cell_A": [[6.961, 0.0, 0.0], [0.0, 15.737, 0.0], [0.0, 0.0, 61.44]], "symbols": "S Ba Ba Hf S S S S Ba Ba Hf S S S S Ba Ba Hf S S S S Ba Ba Hf S S S S Ba Ba Hf S S S S Ba Ba Hf S S S S Ba Ba Hf S S S S Ba Ba Hf S S S S Ba Ba Hf S S S S Ba Ba Hf S S S S Ba Ba Hf S S S S Ba Ba Hf S S S S Ba Ba Hf S S S S Ba Ba Hf S S S Se Al Se Al Se Cu Se Cu Se Al Se Al Se Cu Se Cu Se Al Se Al Se Cu Se Cu Se Al Se Al Se Cu Se Cu Se Al Se Al Se Cu Se Cu Se Al Se Al Se Cu Se Cu Se Al Se Al Se Cu Se Cu Se Al Se Al Se Cu Se Cu Se Al Se Al Se Cu Se Cu Se Al Se Al Se Cu Se Cu Se Al Se Al Se Cu Se Cu Se Al Se Al Se Cu Se Cu Se Al Se Al Se Cu Se Cu Se Al Se Al Se Cu Se Cu Se Al Se Al Se Cu Se Cu", "substrate_atoms": 98, "positions_from_the_learned_potential_A": [[4.84, 0.0, 6.72], [0.12, 5.54, 8.45], [3.6, 2.33, 8.45], [6.7, 15.73, 8.18], [0.21, 2.45, 8.26], [3.69, 5.41, 8.25], [1.92, 15.74, 9.77], [5.41, 15.73, 10.17], [3.56, 5.64, 11.76], [0.07, 2.22, 11.75], [3.43, 15.73, 11.67], [3.5, 2.57, 11.73], [0.01, 5.29, 11.74], [5.22, 0.0, 13.45], [1.74, 0.0, 13.45], [6.96, 5.63, 15.19], [3.48, 2.24, 15.19], [0.0, 0.0, 15.19], [0.0, 2.56, 15.19], [3.48, 5.31, 15.19], [1.74, 0.0, 16.93], [5.22, 0.0, 16.93], [3.48, 5.63, 18.67], [0.0, 2.24, 18.67], [3.48, 0.0, 18.67], [3.48, 2.56, 18.67], [6.96, 5.31, 18.67], [5.22, 0.0, 20.41], [1.74, 0.0, 20.41], [6.96, 5.63, 22.15], [3.48, 2.24, 22.15], [0.0, 0.0, 22.15], [0.0, 2.56, 22.15], [3.48, 5.31, 22.15], [1.74, 0.0, 23.89], [5.22, 0.0, 23.89], [3.49, 5.64, 25.5], [0.07, 2.2, 25.54], [3.51, 15.74, 25.72], [3.47, 2.55, 25.57], [6.96, 5.31, 25.58], [5.44, 0.05, 27.28], [1.87, 15.72, 27.57], [0.06, 5.55, 28.82], [3.57, 2.37, 28.82], [6.95, 0.07, 29.39], [0.19, 2.59, 29.09], [3.46, 5.34, 28.59], [4.84, 0.21, 30.51], [1.36, 7.87, 6.72], [3.6, 13.41, 8.45], [0.12, 10.19, 8.45], [3.22, 7.86, 8.18], [3.69, 10.32, 8.26], [0.21, 13.28, 8.25], [5.4, 7.87, 9.77], [1.93, 7.86, 10.17], [0.08, 13.51, 11.76], [3.55, 10.09, 11.75], [6.91, 7.86, 11.67], [0.02, 10.44, 11.73], [3.5, 13.16, 11.74], [1.74, 7.87, 13.45], [5.22, 7.87, 13.45], [3.48, 13.5, 15.19], [0.0, 10.11, 15.19], [3.48, 7.87, 15.19], [3.48, 10.43, 15.19], [6.96, 13.18, 15.19], [5.22, 7.87, 16.93], [1.74, 7.87, 16.93], [6.96, 13.5, 18.67], [3.48, 10.11, 18.67], [6.96, 7.87, 18.67], [0.0, 10.43, 18.67], [3.48, 13.18, 18.67], [1.74, 7.87, 20.41], [5.22, 7.87, 20.41], [3.48, 13.5, 22.15], [0.0, 10.11, 22.15], [3.48, 7.87, 22.15], [3.48, 10.43, 22.15], [6.96, 13.18, 22.15], [5.22, 7.87, 23.89], [1.74, 7.87, 23.89], [0.05, 13.55, 25.56], [3.55, 10.11, 25.6], [6.92, 7.87, 25.63], [6.92, 10.46, 25.55], [3.5, 13.18, 25.68], [1.83, 7.98, 27.23], [5.38, 7.9, 27.57], [3.59, 13.45, 28.99], [0.14, 10.17, 28.86], [3.3, 7.78, 29.08], [3.58, 10.29, 29.09], [0.08, 13.27, 29.15], [1.51, 7.54, 30.76], [6.05, 1.92, 54.72], [2.59, 13.97, 53.46], [0.26, 14.0, 53.77], [6.16, 0.3, 53.03], [3.82, 15.63, 52.31], [2.64, 2.01, 51.87], [0.35, 1.34, 51.16], [6.11, 3.4, 50.64], [1.48, 13.45, 49.95], [0.34, 15.5, 49.35], [0.35, 4.55, 48.75], [3.8, 1.34, 48.16], [1.5, 0.85, 47.54], [0.29, 2.9, 46.95], [2.62, 12.9, 46.33], [1.46, 14.97, 45.72], [1.45, 4.02, 45.12], [4.93, 0.83, 44.5], [2.63, 0.37, 43.91], [1.44, 2.41, 43.32], [6.1, 1.92, 42.69], [2.57, 14.46, 42.1], [0.25, 13.97, 41.48], [6.05, 0.3, 40.87], [3.72, 15.58, 40.28], [2.57, 1.9, 39.66], [0.26, 1.44, 39.06], [6.03, 3.48, 38.48], [1.41, 13.48, 37.85], [0.2, 15.53, 37.26], [0.21, 4.55, 36.64], [3.76, 1.41, 35.98], [1.43, 0.94, 35.41], [0.33, 3.02, 34.75], [2.62, 13.06, 34.18], [1.31, 15.06, 33.62], [1.48, 4.08, 32.86], [2.21, 11.08, 33.0], [1.74, 0.23, 31.46], [0.85, 2.42, 31.22], [1.41, 7.17, 54.72], [4.91, 3.48, 53.46], [2.58, 3.51, 53.77], [1.52, 5.54, 53.03], [6.14, 5.14, 52.31], [4.96, 7.26, 51.87], [2.67, 6.58, 51.16], [1.47, 8.65, 50.64], [3.8, 2.96, 49.95], [2.66, 5.01, 49.35], [2.67, 9.79, 48.75], [6.12, 6.59, 48.16], [3.82, 6.09, 47.54], [2.61, 8.14, 46.95], [4.94, 2.41, 46.33], [3.78, 4.48, 45.72], [3.77, 9.26, 45.12], [0.29, 6.08, 44.5], [4.95, 5.62, 43.91], [3.76, 7.66, 43.32], [1.46, 7.16, 42.69], [4.89, 3.97, 42.1], [2.57, 3.48, 41.48], [1.41, 5.55, 40.87], [6.04, 5.09, 40.28], [4.89, 7.15, 39.66], [2.58, 6.69, 39.06], [1.39, 8.73, 38.48], [3.73, 2.99, 37.85], [2.52, 5.04, 37.26], [2.53, 9.79, 36.64], [5.97, 6.58, 36.06], [3.69, 6.07, 35.4], [2.55, 8.17, 34.87], [4.98, 2.51, 34.14], [3.86, 4.61, 33.44], [3.77, 9.31, 33.14], [5.38, 0.9, 32.5], [5.1, 5.64, 31.73], [3.47, 7.3, 31.83], [3.73, 12.41, 54.72], [0.27, 8.73, 53.46], [4.9, 8.75, 53.77], [3.84, 10.79, 53.03], [1.5, 10.39, 52.31], [0.32, 12.5, 51.87], [4.99, 11.83, 51.16], [3.79, 13.89, 50.64], [6.12, 8.2, 49.95], [4.98, 10.25, 49.35], [4.99, 15.04, 48.75], [1.48, 11.84, 48.16], [6.14, 11.34, 47.54], [4.93, 13.39, 46.95], [0.3, 7.65, 46.33], [6.1, 9.72, 45.72], [6.09, 14.51, 45.12], [2.61, 11.32, 44.5], [0.31, 10.86, 43.91], [6.08, 12.91, 43.32], [3.78, 12.41, 42.69], [0.25, 9.21, 42.1], [4.89, 8.72, 41.48], [3.73, 10.79, 40.87], [1.4, 10.33, 40.28], [0.25, 12.39, 39.66], [4.9, 11.93, 39.06], [3.71, 13.98, 38.48], [6.05, 8.23, 37.85], [4.84, 10.28, 37.26], [4.85, 15.04, 36.64], [1.46, 11.89, 35.96], [6.07, 11.37, 35.57], [4.88, 13.35, 34.94], [0.25, 7.71, 34.32], [6.07, 9.78, 33.76], [6.05, 14.35, 33.17], [0.45, 6.3, 32.34], [0.17, 10.73, 31.93], [6.69, 12.98, 31.31]], "relaxed_positions_A": [[4.84, 0.0, 6.72], [0.12, 5.54, 8.45], [3.6, 2.33, 8.45], [6.7, 15.73, 8.18], [0.21, 2.45, 8.26], [3.69, 5.41, 8.25], [1.92, 15.74, 9.77], [5.41, 15.73, 10.17], [3.56, 5.64, 11.76], [0.07, 2.22, 11.75], [3.43, 15.73, 11.67], [3.5, 2.57, 11.73], [0.01, 5.29, 11.74], [5.22, 0.0, 13.45], [1.74, 0.0, 13.45], [6.96, 5.63, 15.19], [3.48, 2.24, 15.19], [0.0, 0.0, 15.19], [0.0, 2.56, 15.19], [3.48, 5.31, 15.19], [1.74, 0.0, 16.93], [5.22, 0.0, 16.93], [3.48, 5.63, 18.67], [0.0, 2.24, 18.67], [3.48, 0.0, 18.67], [3.48, 2.56, 18.67], [6.96, 5.31, 18.67], [5.22, 0.0, 20.41], [1.74, 0.0, 20.41], [6.96, 5.63, 22.15], [3.48, 2.24, 22.15], [0.0, 0.0, 22.15], [0.0, 2.56, 22.15], [3.48, 5.31, 22.15], [1.74, 0.0, 23.89], [5.22, 0.0, 23.89], [3.48, 5.63, 25.5], [0.06, 2.2, 25.56], [3.52, 15.74, 25.72], [3.48, 2.55, 25.57], [6.97, 5.31, 25.56], [5.4, 0.03, 27.3], [1.85, 15.72, 27.55], [0.06, 5.55, 28.83], [3.57, 2.35, 28.83], [6.95, 0.05, 29.39], [0.15, 2.58, 29.06], [3.44, 5.33, 28.59], [4.83, 0.18, 30.51], [1.36, 7.87, 6.72], [3.6, 13.41, 8.45], [0.12, 10.19, 8.45], [3.22, 7.86, 8.18], [3.69, 10.32, 8.26], [0.21, 13.28, 8.25], [5.4, 7.87, 9.77], [1.93, 7.86, 10.17], [0.08, 13.51, 11.76], [3.55, 10.09, 11.75], [6.91, 7.86, 11.67], [0.02, 10.44, 11.73], [3.5, 13.16, 11.74], [1.74, 7.87, 13.45], [5.22, 7.87, 13.45], [3.48, 13.5, 15.19], [0.0, 10.11, 15.19], [3.48, 7.87, 15.19], [3.48, 10.43, 15.19], [6.96, 13.18, 15.19], [5.22, 7.87, 16.93], [1.74, 7.87, 16.93], [6.96, 13.5, 18.67], [3.48, 10.11, 18.67], [6.96, 7.87, 18.67], [0.0, 10.43, 18.67], [3.48, 13.18, 18.67], [1.74, 7.87, 20.41], [5.22, 7.87, 20.41], [3.48, 13.5, 22.15], [0.0, 10.11, 22.15], [3.48, 7.87, 22.15], [3.48, 10.43, 22.15], [6.96, 13.18, 22.15], [5.22, 7.87, 23.89], [1.74, 7.87, 23.89], [0.04, 13.55, 25.57], [3.54, 10.11, 25.6], [6.92, 7.87, 25.63], [6.93, 10.45, 25.55], [3.5, 13.17, 25.66], [1.81, 7.96, 27.23], [5.35, 7.88, 27.54], [3.57, 13.45, 28.99], [0.11, 10.15, 28.87], [3.3, 7.77, 29.07], [3.59, 10.28, 29.08], [0.08, 13.26, 29.14], [1.5, 7.56, 30.74], [6.07, 1.92, 54.73], [2.61, 13.97, 53.48], [0.28, 14.0, 53.78], [6.18, 0.3, 53.05], [3.84, 15.63, 52.33], [2.66, 2.01, 51.89], [0.37, 1.34, 51.17], [6.13, 3.4, 50.65], [1.5, 13.45, 49.96], [0.36, 15.5, 49.36], [0.37, 4.55, 48.76], [3.82, 1.35, 48.18], [1.52, 0.85, 47.55], [0.31, 2.9, 46.96], [2.64, 12.9, 46.34], [1.47, 14.97, 45.73], [1.46, 4.02, 45.14], [4.95, 0.83, 44.52], [2.64, 0.37, 43.92], [1.45, 2.42, 43.34], [6.11, 1.92, 42.71], [2.58, 14.46, 42.12], [0.27, 13.97, 41.5], [6.07, 0.3, 40.89], [3.74, 15.58, 40.29], [2.58, 1.9, 39.68], [0.28, 1.44, 39.08], [6.05, 3.49, 38.49], [1.43, 13.48, 37.87], [0.22, 15.53, 37.28], [0.22, 4.55, 36.66], [3.78, 1.42, 35.99], [1.44, 0.95, 35.42], [0.35, 3.03, 34.76], [2.62, 13.08, 34.18], [1.31, 15.09, 33.62], [1.5, 4.11, 32.87], [2.23, 11.07, 33.04], [1.71, 0.29, 31.46], [0.82, 2.48, 31.2], [1.43, 7.17, 54.73], [4.93, 3.48, 53.48], [2.6, 3.51, 53.78], [1.54, 5.54, 53.05], [6.16, 5.14, 52.33], [4.98, 7.26, 51.89], [2.69, 6.59, 51.17], [1.48, 8.65, 50.65], [3.82, 2.96, 49.96], [2.68, 5.01, 49.36], [2.69, 9.79, 48.76], [6.14, 6.59, 48.18], [3.84, 6.1, 47.55], [2.63, 8.15, 46.96], [4.96, 2.41, 46.34], [3.79, 4.48, 45.73], [3.78, 9.27, 45.14], [0.31, 6.08, 44.52], [4.96, 5.62, 43.92], [3.77, 7.66, 43.34], [1.47, 7.17, 42.71], [4.9, 3.97, 42.12], [2.59, 3.48, 41.5], [1.43, 5.55, 40.89], [6.06, 5.09, 40.29], [4.9, 7.15, 39.68], [2.6, 6.69, 39.08], [1.4, 8.73, 38.49], [3.75, 2.99, 37.87], [2.54, 5.04, 37.28], [2.54, 9.8, 36.66], [5.99, 6.59, 36.07], [3.7, 6.07, 35.42], [2.57, 8.17, 34.88], [5.0, 2.51, 34.13], [3.88, 4.61, 33.46], [3.78, 9.29, 33.14], [5.41, 0.92, 32.47], [5.11, 5.64, 31.73], [3.45, 7.29, 31.81], [3.75, 12.42, 54.73], [0.29, 8.73, 53.48], [4.92, 8.76, 53.78], [3.86, 10.79, 53.05], [1.51, 10.39, 52.33], [0.34, 12.51, 51.89], [5.01, 11.83, 51.17], [3.81, 13.9, 50.65], [6.14, 8.21, 49.96], [5.0, 10.26, 49.36], [5.01, 15.04, 48.76], [1.5, 11.84, 48.18], [6.16, 11.34, 47.55], [4.95, 13.39, 46.96], [0.32, 7.65, 46.34], [6.11, 9.73, 45.73], [6.1, 14.51, 45.14], [2.63, 11.33, 44.52], [0.32, 10.86, 43.92], [6.09, 12.91, 43.34], [3.79, 12.41, 42.71], [0.26, 9.22, 42.12], [4.91, 8.73, 41.5], [3.75, 10.8, 40.89], [1.42, 10.34, 40.29], [0.26, 12.4, 39.68], [4.92, 11.93, 39.08], [3.73, 13.98, 38.49], [6.07, 8.24, 37.87], [4.86, 10.29, 37.28], [4.86, 15.04, 36.66], [1.47, 11.9, 35.97], [6.07, 11.37, 35.57], [4.89, 13.36, 34.95], [0.27, 7.72, 34.32], [6.08, 9.79, 33.76], [6.06, 14.35, 33.16], [0.44, 6.31, 32.35], [0.2, 10.74, 31.94], [6.69, 12.96, 31.3]], "largest_force_eV_per_A": 0.04}, "notes_on_the_results": {"warnings": ["Ba₂HfS₄'s bare levels, and so the dipole, are those of its partly filled plane, and may be far from a real surface's. So may the line-up, where the crystals hardly bond.", "Alone, the slab of CuAlSe₂ has rearranged, moving an atom of Cu by 1.3 Å. Its bare levels are that slab's, and the work is measured against it."]}, "run_times": ["structure search with the learned potential PET-MAD and D3 (218 atoms): 528 s on 16 vCPUs (AMD EPYC).", "r²SCAN+rVV10 potentials and edges of a bulk crystal in our DFT code, 2 runs (7 to 8 atoms): 7 to 10 s each on 16 vCPUs (AMD EPYC).", "HSE06 band edges of a bulk crystal in our DFT code, 2 runs (7 to 8 atoms): 9 to 10 s each on 16 vCPUs (AMD EPYC).", "r²SCAN+rVV10 relaxation of a slab in our DFT code, 5 runs (98 to 218 atoms): 102 to 1,174 s each on 16 vCPUs (AMD EPYC).", "r²SCAN+rVV10 single point of a slab in our DFT code, 5 runs (98 to 218 atoms): 107 to 1,393 s each on 16 vCPUs (AMD EPYC, Intel Xeon)."]}